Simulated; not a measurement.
{"formula": "Ba2GdO3Br", "space_group": "P4/nmm", "property": "band gap", "method": {"name": "HSE06, without phonons or spin–orbit coupling", "program": "dft", "known_error": "In our tests on crystals other than halides to which it gave 4 to 6 eV, HSE06 missed 14 measured band gaps by 0.4 eV on average, nearly always too narrow, and 28 edges of absorption by as much, either way."}, "notes": ["Whether the gap is direct is judged in the zone of the magnetic cell, which is twice as large as the crystal's primitive cell and folds its bands.", "HSE06 with spin–orbit coupling isn't set up here for magnets.", "The remaining notes are on the crystal's structure and ground state.", "r²SCAN can choose the wrong magnetic order, or give one to a crystal that really has none."], "structure": {"origin_choice": 2, "cell": {"a": 4.468, "c": 15.28}, "sites": [["Ba", "2c", 0.25, 0.25, 0.0924], ["Ba", "2c", 0.25, 0.25, 0.3426], ["Gd", "2c", 0.25, 0.25, 0.7883], ["O", "2c", 0.25, 0.25, 0.9307], ["O", "4f", 0.75, 0.25, 0.2348], ["Br", "2c", 0.25, 0.25, 0.5758]], "relaxed_in": "r²SCAN", "starting_structure": "a guess, made by putting other elements into another crystal's structure, and relaxing or resizing it with learned potentials"}, "values": {"band_gap_eV": 4.67, "gap_type": "direct", "least_direct_gap_eV": 4.67, "band_gap_with_spin_orbit_eV": null}, "ground_state": {"method": "r²SCAN", "program": "dft", "energy_above_hull_meV_per_atom": 5, "band_gap_eV": 3.54, "magnetic_order": "antiferromagnetic"}, "run_times": {"this_property": ["HSE06 single point with band energies (28 atoms, 18 k-points, bands at 6 k-points, spin-polarised): 64 s on 32 vCPUs (Intel Xeon)."]}}